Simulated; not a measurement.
{"series": "Adsorption of EtSH on H-ended (100) faces, beyond DFT", "what_changes": "the semiconductor", "about": "These values are gathered from the members' own records, and the series may have further members that aren't given here. A pair of members is compared in the methods that have both. The methods disagree on it if two put it in opposite orders, each by more than any stated margin, and it's otherwise too close to tell if one is within that margin. Signs are counted likewise. A percentage is null where the mean size is within the margin. Agreement between methods doesn't show that they're right.", "quantities": [{"quantity": "adsorption energy, in eV", "methods_and_checks": ["Plane-wave PAW DFT, with one adsorbate in a periodic slab's cell. A learned potential proposed the poses, r²SCAN+rVV10 relaxed the best, and the other functionals took its lowest structure, which they relaxed again on metals and left as it was elsewhere, so another form may be lower in them. Each value is for the lowest structure found in which the adsorbate stays whole, counted from the clean slab and the free adsorbate, and is negative for binding. A member that reacted in every start, or in effect in its lowest structure, is missing. Reactions weren't searched for and no barrier was calculated, so a member with no remark on a lower product may be only metastable too. Members can also differ in their cell, as each one's coverage shows, and unlike surfaces in their slab's thickness and in how fully they're ended. The methods beyond DFT are single points on r²SCAN+rVV10's structures. The RPA takes the whole slab and PBEsol's orbitals, and rSE adds renormalised single excitations. A CCSD(T)-corrected value is RPA+rSE's on the slab, or failing that r²SCAN+rVV10's, plus CCSD(T)'s difference from it on a capped cluster."], "members": [{"member": "Si(100)-(2×1), with one H on each dimer atom", "note": "0.8 per nm²; no bond to the surface; in r²SCAN+rVV10 its class is unchecked against measurements; in RPA+rSE its class is unchecked against measurements", "RPA+rSE": -0.3, "RPA": -0.22, "r²SCAN+rVV10": -0.28, "rev-vdW-DF2": -0.28, "RPBE-D3": -0.27, "HSE06-D3": -0.38, "ωB97M-V": -0.36}, {"member": "Si₀.₅Ge₀.₅(100)-(2×1), with one H on each dimer atom", "note": "0.8 per nm²; no bond to the surface; in r²SCAN+rVV10 its class is unchecked against measurements; in RPA+rSE its class is unchecked against measurements", "RPA+rSE": -0.3, "RPA": -0.23, "r²SCAN+rVV10": -0.28, "rev-vdW-DF2": -0.27, "RPBE-D3": -0.27, "HSE06-D3": -0.38, "ωB97M-V": -0.35}], "agreement": {"margin": 0.05, "all methods": {"on_each_member's_sign": {"agree": 2, "disagree": 0}, "on_each_pair's_order": {"agree": 0, "disagree": 0, "too_close_to_tell": 1}}, "RPA against RPA+rSE": {"on_each_member's_sign": {"agree": 2, "disagree": 0}, "on_each_pair's_order": {"agree": 0, "disagree": 0, "too_close_to_tell": 1}, "mean_difference": 0.075, "mean_absolute_difference_as_percent_of_the_mean_size": 25.0, "mean_absolute_difference_in_changes_between_members_as_percent_of_their_mean_size": null}, "r²SCAN+rVV10 against RPA+rSE": {"on_each_member's_sign": {"agree": 2, "disagree": 0}, "on_each_pair's_order": {"agree": 0, "disagree": 0, "too_close_to_tell": 1}, "mean_difference": 0.02, "mean_absolute_difference_as_percent_of_the_mean_size": 6.7, "mean_absolute_difference_in_changes_between_members_as_percent_of_their_mean_size": null}, "rev-vdW-DF2 against RPA+rSE": {"on_each_member's_sign": {"agree": 2, "disagree": 0}, "on_each_pair's_order": {"agree": 0, "disagree": 0, "too_close_to_tell": 1}, "mean_difference": 0.025, "mean_absolute_difference_as_percent_of_the_mean_size": 8.3, "mean_absolute_difference_in_changes_between_members_as_percent_of_their_mean_size": null}, "RPBE-D3 against RPA+rSE": {"on_each_member's_sign": {"agree": 2, "disagree": 0}, "on_each_pair's_order": {"agree": 0, "disagree": 0, "too_close_to_tell": 1}, "mean_difference": 0.03, "mean_absolute_difference_as_percent_of_the_mean_size": 10.0, "mean_absolute_difference_in_changes_between_members_as_percent_of_their_mean_size": null}, "HSE06-D3 against RPA+rSE": {"on_each_member's_sign": {"agree": 2, "disagree": 0}, "on_each_pair's_order": {"agree": 0, "disagree": 0, "too_close_to_tell": 1}, "mean_difference": -0.08, "mean_absolute_difference_as_percent_of_the_mean_size": 26.7, "mean_absolute_difference_in_changes_between_members_as_percent_of_their_mean_size": null}, "ωB97M-V against RPA+rSE": {"on_each_member's_sign": {"agree": 2, "disagree": 0}, "on_each_pair's_order": {"agree": 0, "disagree": 0, "too_close_to_tell": 1}, "mean_difference": -0.055, "mean_absolute_difference_as_percent_of_the_mean_size": 18.3, "mean_absolute_difference_in_changes_between_members_as_percent_of_their_mean_size": null}}}]}